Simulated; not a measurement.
{"formula": "BaAlNbO5", "space_group": "C2/c", "property": "band gap", "method": {"name": "HSE06, without phonons or spin–orbit coupling, but for the values that name the coupling", "program": "dft"}, "notes": ["HSE06's band edges were sought on its k-mesh, at points where the ground state's bands lie at or near their edges, and where its own levels pointed to a narrower gap. So a place that symmetry doesn't fix is usually taken from those bands, and is only rough.", "Coordinates of k are in the reciprocal axes of the conventional cell."], "structure": {"cell": {"a": 7.042, "b": 9.358, "c": 7.524, "beta": 114.39}, "sites": [["Ba", "4e", 0, 0.3321, 0.25], ["Al", "4e", 0, 0.6898, 0.25], ["Nb", "4a", 0, 0, 0], ["O", "4e", 0, 0.0556, 0.25], ["O", "8f", 0.0856, 0.1989, 0.605], ["O", "8f", 0.204, 0.4281, 0.8987]], "relaxed_in": "r²SCAN", "starting_structure": "a guess, made by putting other elements into a known structure and scaling its cell"}, "values": {"band_gap_eV": 4.48, "gap_type": "indirect", "valence_top_at": "near k = (0.46, 0.01, −0.13)", "conduction_bottom_at": "zone-boundary point k = (0.5, 0.5, 0)", "least_direct_gap_eV": 4.52, "least_direct_gap_at": "near k = (0.41, 0, 0)", "band_gap_with_spin_orbit_eV": 4.47}, "ground_state": {"method": "r²SCAN", "program": "dft", "energy_above_hull_meV_per_atom": 56, "band_gap_eV": 3.47, "magnetic_order": "none"}, "notes_on_the_results": {"notes": ["The gap with spin–orbit coupling is HSE06's, less the 0.01 eV that the coupling takes from the gap in r²SCAN on this structure."], "on_the_method": {"known_error": "In our tests on 35 oxides of early transition metals to which it gave over 4 eV, HSE06's gap was always wider than the measured one, mostly an edge of absorption, by 1.0 eV on average."}}, "run_times": {"this_property": ["HSE06 single point with band energies (16 atoms, 24 k-points, bands at 6 k-points): 15 s on 16 vCPUs (AMD EPYC).", "r²SCAN+SOC single point with band energies (16 atoms, 45 k-points, with a search for the band edges over many further k-points): 15 s on 16 vCPUs (AMD EPYC).", "Together these used 8.0 vCPU-minutes.", "Of these, the runs added for a study of the band edges with spin–orbit coupling (methods run: r²SCAN+SOC) used 4.0 vCPU-minutes.", "A calculation may also rest on runs that weren't added for it."]}}